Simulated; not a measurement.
{"series": "Thermal ALD from TiBr4 and Al(CH3CH(CH2)CH3)3", "what_changes": "the film or its face", "about": "These values are gathered from the members' own records, and the series may have further members that aren't given here. A pair of members is compared in the methods that have both. The methods disagree on it if two put it in opposite orders, each by more than any stated margin, and it's otherwise too close to tell if one is within that margin. Signs are counted likewise. A percentage is null where the mean size is within the margin. Agreement between methods doesn't show that they're right.", "quantities": [{"quantity": "the width of the film's window of self-limited growth up to 400 °C, in K (25 for each temperature in it)", "methods_and_checks": ["Our own mean-field simulations of thermal ALD on one face of the film, every 25 °C from 50 to 650 °C, with rate constants from plane-wave DFT: rev-vdW-DF2's structures and vibrations, and each functional's single points. Doses are 10 Pa of the precursor for 2 s and 100 Pa of each co-reactant for 10 s. optB88-vdW is close kin to rev-vdW-DF2, and RPBE has no dispersion, which can give a molecule a false barrier to landing. The model has only the film's own surface and buries free carbon only where a quantity says so, so it can miss the decomposition that ends a real window. It assumes that by-products never return, so that an uphill cycle can run, that a dose of Si or B limits itself, and that just one layer of a compound film can react in a cycle, and mixes freely. It also assumes that H and a co-reactant's own species don't crowd the precursor's, though in DFT's layers they do. Many windows rest on that, so a note gives rev-vdW-DF2's value with shared crowding where it differs. Each cycle has its own list of steps, whose choice can change a carbon-bearing precursor's growth hundreds of times, and decide whether there is any. A full layer can jam, since a step's products need their whole size in it, which can give a false lack of growth. Growth can be very sensitive to those sizes: making one residue 7% smaller cut one cycle's a hundredfold, and giving fragments that differ only in H their own sizes, in place of one, moved some onsets by over 200 K, in several functionals alike. Growth counts as the film's where it's near its composition, the precursor doesn't go on depositing with its residues, and no one foreign solid stays favoured, with over one atom a nm² of its foreign elements on the face, through all the doses (in unlimited growth, the precursor's) of the last cycle, or of most of the last ones where they swing. One usually is after some dose, so a real film may be impure. Growth doesn't count as self-limited where a longer dose of the precursor, or of a co-reactant with Al or Zn, was found to raise the deposit steeply, to several layers. All four functionals put every checked deposition from a halide, a carbonyl or RuO4 too far uphill, by about half of its enthalpy's mean size, so a lack of growth, or etching, may be false even where they agree. This model missed our pass mark against published processes (70% of each outcome right, and temperatures within 50 K, better than guessing their median and 75% in order). So did an earlier version, whose cases guided its changes. It ran at its own doses, on flat faces, and is fitted to no case, but wasn't built blind to any. Growth counted, self-limited or not, at any temperature that the paper tried, unless one foreign solid stayed favoured. The figures are rev-vdW-DF2's. Its new cases are too few for a pass. Of 6 processes that grew the metal, it grew it in 3, but all of those are just old cases with one more dose. In 6 that grew an oxide or a nitride, it grew no metal, but nothing else either. For 7 precursors, its temperatures of decomposition were a mean 219 K from the published ones (42% of the absolute temperature; +162 K with its sign), or 120 K (23%; +40 K) if their carbon can become graphite, against 85 K for guessing their median. Many of the published ones are only upper bounds, and one is disputed. On the old cases, which are no test of the changes, it grew the metal in 19 of the 24 that did (RPBE in 4, and rev-vdW-DF2 in 2 if every adsorbate crowds every other), and wrongly in 3 of the 11 that didn't. It was off by 78 K (16%; +58 K) in 18 lowest reported temperatures of growth, against 47 K for guessing, and by 267 K (50%; +255 K) in 8 of decomposition, or 126 K (24%; +37 K) with graphite, against 86 K. Temperatures outside 50 to 650 °C count as those ends, and without graphite 9 of the 15 precursors didn't decompose below 650 °C. Most of the processes that grew the metal burn the ligands of Ru, Rh or Ir, and none confirms the model's growth from a chloride, or of a silicide or an aluminide. The model also missed our pass mark on published processes for Co, Cu, Ni, Pt, W and four nitrides, with no silicide or aluminide among them. They were listed beforehand, but the model was then changed after runs on closely related cycles, and a few weren't calculated. In rev-vdW-DF2 it grew the metal in 13 of 15 that did (7 if every adsorbate crowds every other, and 4 in RPBE), though two of those were only a Cu precursor's own decomposition. The count stayed at 13 until more of nitrogen's steps were added, which made it 14, but that came after these results had been seen, so the gain is no test. It grew the metal in just 2 of 12 more that had been set aside as poorer tests. It grew a conducting nitride in 2 of 10 that did, and only from 450 °C. Of 28 that gave an oxide, another nitride or nothing, it wrongly grew the conductor in 11 (4 with that crowding), and nothing in 14. With O₂ or O₃ as the only co-reactant, all 12 processes of Co, Cu, Ni and W really gave oxides, but it gave the metal in 7. It was off by a mean 122 K (23% of the absolute temperature; +89 K with its sign) in 11 lowest reported temperatures of growth, most of all on the nitrides, against 79 K for guessing their median. In 11 temperatures of decomposition, many only bounds and none on Cu or Ni, it was off by 264 K (51%; +264 K), or 135 K (26%; +84 K) with graphite, against 66 K. Those figures count as 650 °C the 2 that didn't grow below that, and the 7 that didn't decompose (1 with graphite)."], "members": [{"member": "Al₃Ti(110)", "note": "With shared crowding, 25 K. TiBr3 leaves as fast as its vapour pressure in the model allows at 175 to 200 °C in rev-vdW-DF2; 200 to 275 °C in r²SCAN+rVV10; 200 to 275 °C in optB88-vdW. That rate is an upper bound, and the pressure can be several powers of ten off, so any etching, onset or end of growth there is unsure. Up to 400 °C the film is etched as TiBr3 in only some functionals (175 to 400 °C in RPBE), so that may be their error. At 175 °C that gas's vapour pressure is about 1e-5 Pa in rev-vdW-DF2, 1e-6 Pa in r²SCAN+rVV10, 1e-6 Pa in optB88-vdW and 1e11 Pa in RPBE. Whether the film grows up to 400 °C in rev-vdW-DF2 is reversed if a metal atom can join or leave the film with one halogen, as at a kink. In rev-vdW-DF2 at 275 to 400 °C a dose converts or removes nearly all of the main solid in the one layer within reach, so with a deeper reach it might go on.", "rev-vdW-DF2": 0.0, "r²SCAN+rVV10": 0.0, "optB88-vdW": 0.0, "RPBE": 0.0}, {"member": "γ-TiAl(110)", "note": "TiBr3 leaves as fast as its vapour pressure in the model allows at 175 °C in rev-vdW-DF2; 200 to 250 °C in r²SCAN+rVV10; 200 to 225 °C in optB88-vdW. That rate is an upper bound, and the pressure can be several powers of ten off, so any etching, onset or end of growth there is unsure. Up to 400 °C the film is etched as TiBr3 in only some functionals (175 to 400 °C in RPBE), so that may be their error. At 175 °C that gas's vapour pressure is about 1e-5 Pa in rev-vdW-DF2, 1e-6 Pa in r²SCAN+rVV10, 1e-6 Pa in optB88-vdW and 1e11 Pa in RPBE. Near or below the simulated amounts of C*, DFT's layers rebuild the face or react, so their saturation is unsure, and a real face may go on reacting.", "rev-vdW-DF2": 0.0, "r²SCAN+rVV10": 0.0, "optB88-vdW": 0.0, "RPBE": 0.0}], "agreement": {"margin": 25.0, "all methods but RPBE": {"on_each_member's_sign": {"agree": 0, "disagree": 0, "too_close_to_tell": 2}, "on_each_pair's_order": {"agree": 0, "disagree": 0, "too_close_to_tell": 1}}, "all methods": {"on_each_member's_sign": {"agree": 0, "disagree": 0, "too_close_to_tell": 2}, "on_each_pair's_order": {"agree": 0, "disagree": 0, "too_close_to_tell": 1}}, "r²SCAN+rVV10 against rev-vdW-DF2": {"on_each_member's_sign": {"agree": 0, "disagree": 0, "too_close_to_tell": 2}, "on_each_pair's_order": {"agree": 0, "disagree": 0, "too_close_to_tell": 1}, "mean_difference": 0.0, "mean_absolute_difference_as_percent_of_the_mean_size": null, "mean_absolute_difference_in_changes_between_members_as_percent_of_their_mean_size": null}, "optB88-vdW against rev-vdW-DF2": {"on_each_member's_sign": {"agree": 0, "disagree": 0, "too_close_to_tell": 2}, "on_each_pair's_order": {"agree": 0, "disagree": 0, "too_close_to_tell": 1}, "mean_difference": 0.0, "mean_absolute_difference_as_percent_of_the_mean_size": null, "mean_absolute_difference_in_changes_between_members_as_percent_of_their_mean_size": null}, "RPBE against rev-vdW-DF2": {"on_each_member's_sign": {"agree": 0, "disagree": 0, "too_close_to_tell": 2}, "on_each_pair's_order": {"agree": 0, "disagree": 0, "too_close_to_tell": 1}, "mean_difference": 0.0, "mean_absolute_difference_as_percent_of_the_mean_size": null, "mean_absolute_difference_in_changes_between_members_as_percent_of_their_mean_size": null}}}]}